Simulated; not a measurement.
{"reaction": "MoOCl3 + Si2H6 → MoO(SiH3)Cl2 + SiH3Cl", "what": "Silylation in the gas: Cl on Mo changes places with SiH3 on the Si of Si2H6.", "about": "One reaction of two uncharged molecules in the gas. The first is a precursor for atomic layer or chemical vapour deposition, a fragment of one or the product of its earlier exchanges, and the other a co-reactant, etchant, by-product or radical that it may meet. Such reactions run where doses overlap, and are only analogues of those on a surface. The reaction was listed by rule, so the same pair may react faster in another way, and its molecules may never have been made. Each is taken as a monomer, though some, such as BH3 and many of Al's, dimerise. Formulas show which atoms are joined, and no multiple bonds.", "method": {"program": "PySCF 2.15.1, in Gaussian basis sets with density fitting. Elements beyond Kr have scalar-relativistic core potentials, and lighter ones no relativity.", "search": "The learned potential OrbMol-v2 searched each molecule's shapes, conformers and spins. It sought the path from random guesses with the bonds half made, and by drawing the free molecules together, and followed each saddle down on both sides. Isomers of one complex are taken to interconvert freely.", "structures": "The lowest few forms of each molecule and the lowest path's saddles were relaxed in ωB97X-D3(BJ), in def2-TZVP with def2-SVP on C and H. So were that path's intermediates, and the reactants' complex and the deepest one where the potential binds them by over 34 kJ/mol, in one whole spin. That functional also gave the harmonic vibrations (by finite differences), the dipoles, the Mayer bond orders and the Hirshfeld charges, whose free atoms are spherical, spin-restricted Hartree–Fock ones.", "energies": "Single points on those structures in def2-TZVPD, with no counterpoise correction. ωB97M-V is the main method, and each molecule has the spin that is lowest in it. Open shells are unrestricted, and so is a singlet saddle, pair's complex or molecule with a partly filled d shell, where ωB97X-D3(BJ) finds that lower. Those states were tested for stability only in that functional, from which the others start. The d⁰ molecules of Cr, Ru and Os were tested too, unless a doubt says otherwise, but are taken as open shells only where all four functionals prefer that by 8 kJ/mol or more, since exact exchange favours it. Other singlet molecules are restricted and untested. r²SCAN has no exact exchange, and usually puts barriers too low. Spin–orbit coupling is left out, but for the levels of free O, OH and halogen atoms, which are from separate first-order PBE0 runs in our DFT code.", "CCSD(T)": "On restricted Hartree–Fock orbitals with a frozen core, in def2-TZVPP, plus MP2's change on going to def2-QZVPP. It isn't extrapolated to a complete basis. Transition metals' outer s and p shells, and the d shells of Ga to Br and In to I, are correlated in these valence bases with no counterpoise correction, which overbinds their saddles and complexes (by up to 26 kJ/mol, or 39%, in a few tests in MP2).", "thermal_terms": "Ideal gases at 1 bar, of rigid rotors with unscaled harmonic vibrations, each in one conformer. The entropy of modes under about 100 cm⁻¹ is damped by Grimme's formula. All the methods share these terms.", "rates": "Transition-state theory from the free reactants over each saddle, with Eckart's tunnelling. That is in series with their meeting, as hard spheres 5 Å across, and with the products' parting, by detailed balance with such a meeting (or for a single product, with its falling apart at kT/h). They're forward rates, in the limit of high pressure, with any complex in a steady state. An error of 10 kJ/mol changes one eightfold at 300 °C. The shared entropies' error can be tenfold too, and isn't in the spread."}, "known_errors": ["Against measurements on small molecules, ωB97M-V missed three of our five marks. Its reaction enthalpies are off by 7 kJ/mol on average (8%) in 27 cases with no transition metal, which passed, and by 20 (24%) in 14 with one, which missed. Its 16 rates of abstraction are off threefold on average, which passed. Its 12 other rates are off twentyfold, and their changes between like cases by 106%, which missed. The worst are its only two of transition metals: Ti(NMe2)4 with NH3 is ten million times too slow, for no known reason, and Fe(CO)4 with H2, which changes spin, 20,000 times too fast. Its 20 activation energies are off by 7 kJ/mol (42%), which missed. In that order CCSD(T), which lacks that Ti case, is off by 6%, 16%, elevenfold, eightfold and 21%. Four more cases have no calculated rate. Nearly all the rates are of silanes and germanes, and none is of Mo, W, Ru, Rh or Ir, nor of an exchange between centres, a silylation, an addition to an oxo or a transfer of O.", "In 47 random cases with a rate, most of them small, a separate search from other random starts gave one over ten times higher in 1 (2%), by 300,000 times, and over ten times lower in 2.", "DFT refines only the potential's lowest saddle for a stage, unless that fails. "], "molecules": {"MoOCl3": {"spin": "doublet", "reacting_bonds": ["Mo–Cl 2.24 Å, order 1.09"], "charges_e": ["Mo +0.76"], "dipole_D": 0.93, "symmetry_number": 1}, "Si2H6": {"spin": "singlet", "reacting_bonds": ["Si–Si 2.33 Å, order 0.95"], "charges_e": ["Si +0.20"], "dipole_D": 0.0, "symmetry_number": 6}, "MoO(SiH3)Cl2": {"spin": "doublet", "reacting_bonds": ["Mo–Si 2.50 Å, order 0.99"], "charges_e": ["Mo +0.64"], "dipole_D": 0.25, "symmetry_number": 1}, "SiH3Cl": {"spin": "singlet", "reacting_bonds": ["Si–Cl 2.05 Å, order 1.13"], "charges_e": ["Si +0.34"], "dipole_D": 1.34, "symmetry_number": 3}}, "reaction_enthalpy_at_298_K_kJ_mol": {"ωB97M-V": -37.7, "PW6B95-D3(BJ)": -26.5, "PBE0-D3(BJ)": -23.0, "r²SCAN-D4": -14.9, "CCSD(T)": -34.1, "range": "22.8 kJ/mol, 84% of their mean size", "signs": "agree"}, "of_which_zero_point_kJ_mol": 3.0, "reaction_entropy_at_298_K_J_mol_K": -2.4, "ωB97M-V_reaction_free_energy_at_1_bar_kJ_mol": {"100 °C": -36.8, "200 °C": -36.4, "300 °C": -36.0, "400 °C": -35.6}, "paths": [{"whole_spin": "doublet", "tries": 240, "path": "The lowest found. A lower one may exist.", "stages": [{"saddle_between": "the reactants' complex and the products' complex, by descents in DFT", "imaginary_mode_cm-1": "205i", "enthalpy_over_the_free_reactants_at_298_K_kJ_mol": {"ωB97M-V": 81.3, "PW6B95-D3(BJ)": 72.1, "PBE0-D3(BJ)": 74.3, "r²SCAN-D4": 84.9, "CCSD(T)": 87.5, "range": "15.4 kJ/mol, 19% of their mean size", "signs": "agree"}, "of_which_zero_point_kJ_mol": 9.8, "entropy_at_298_K_J_mol_K": -188.6, "parting": ["Mo–Cl 2.40 Å, order 0.72", "Si–Si 2.64 Å, order 0.43"], "forming": ["Mo–Si 2.61 Å, order 0.67", "Si–Cl 2.46 Å, order 0.47"], "other_bonds_between_the_two": ["Mo–Si 2.90 Å, order 0.30"], "charge_on_the_first_reactants_atoms_e": -0.12, "spin_on_them": 0.98, "structure_Å": "Mo 0.00 0.00 0.00; Cl -1.98 1.17 0.11; Cl 1.69 -1.37 1.02; Cl 1.24 1.81 0.64; O 0.09 -0.39 -1.59; Si 0.02 -2.90 0.07; H 0.80 -2.87 -1.19; H -1.38 -3.25 -0.31; H 0.49 -3.91 1.03; Si -1.57 -1.40 1.54; H -1.26 -0.36 2.56; H -1.16 -2.68 2.18; H -2.97 -1.50 1.10"}]}], "rates": {"°C": [100, 200, 300, 400], "log10_rate_constant_cm3_per_molecule_and_s": {"ωB97M-V": [-27.6, -25.0, -23.3, -22.1], "PW6B95-D3(BJ)": [-26.3, -24.0, -22.5, -21.4], "PBE0-D3(BJ)": [-26.6, -24.3, -22.7, -21.5], "r²SCAN-D4": [-28.1, -25.4, -23.6, -22.3], "CCSD(T)": [-28.5, -25.7, -23.9, -22.5], "range": [2.2, 1.7, 1.4, 1.1]}, "ωB97M-V_log10_chance_per_collision": [-18.1, -15.6, -13.9, -12.7], "ωB97M-V_limited_at_300_°C_by": "a saddle", "ωB97M-V_tunnelling_factor_at_the_highest_saddle": [1.0, 1.0, 1.0, 1.0]}, "run_times": ["search over shapes, conformers and spins, with the learned potential OrbMol-v2, 4 runs (5 to 8 atoms): 12 to 27 s each on 4 vCPUs (AMD EPYC, Intel Xeon).", "ωB97X-D3(BJ) relaxations and vibrations, and single points in four functionals, in PySCF, 2 runs (5 to 8 atoms): 859 to 1,497 s each on 16 vCPUs (AMD EPYC, Intel Xeon).", "ωB97X-D3(BJ) relaxations and vibrations, and single points in four functionals, in PySCF, 2 runs (5 to 8 atoms): 37 to 60 s each on 4 vCPUs (AMD EPYC).", "search for a reaction's path, with the learned potential OrbMol-v2, 2 runs (13 atoms): 473 to 848 s each on 16 vCPUs (AMD EPYC).", "ωB97X-D3(BJ) saddle search and vibrations, and single points in four functionals, in PySCF (13 atoms): 3,977 s on 8 vCPUs (AMD EPYC).", "CCSD(T) in a triple-zeta basis, and MP2 in that and a quadruple-zeta one, in PySCF (13 atoms): 12,616 s on 32 vCPUs (AMD EPYC).", "CCSD(T) in a triple-zeta basis, and MP2 in that and a quadruple-zeta one, in PySCF, 2 runs (5 to 8 atoms): 1,049 to 3,189 s each on 16 vCPUs (AMD EPYC).", "CCSD(T) in a triple-zeta basis, and MP2 in that and a quadruple-zeta one, in PySCF, 2 runs (5 to 8 atoms): 24 to 59 s each on 4 vCPUs (AMD EPYC)."]}